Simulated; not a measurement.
{"series": "Core-level shifts of the host's atoms around a guest on a site of Ga next to Zn on a site of Ga in β-Ga₂O₃", "what_changes": "the guest and the charge, and with them at times the shape or the kind of site", "about": "These values are gathered from the members' own records, and the series may have further members that aren't given here. A pair of members is compared in the methods that have both. The methods disagree on it if two put it in opposite orders, each by more than any stated margin, and it's otherwise too close to tell if one is within that margin. Signs are counted likewise. A percentage is null where the mean size is within the margin. Agreement between methods doesn't show that they're right.", "quantities": [{"quantity": "the O 1s shift of any O that is bonded to H, or else of the defect's own O, or else of the one whose bonds it changes most, or if our count of bonds finds none, of the one within 5.5 Å that has the largest initial-state shift, against its own site in the perfect crystal (or, if it's on none, the mean of the sites), in eV", "methods_and_checks": ["Each is a ΔSCF shift in VASP, with a whole core hole, on r²SCAN's structure in a cell of 170 sites, and is positive for a higher binding energy. A small v is a vacancy. This method missed its lab check: r²SCAN's shifts of hosts' atoms were a mean 56% off those measured for the same bonds at surfaces, at interfaces and in films, mostly too large at charged defects and too small at neutral ones, and its shifts of guests were 89% off. That of Si–H in silicon had the wrong sign, and no metal's line was checked."], "members": [{"member": "Al_Ga–Zn_Ga(-1)", "note": "The O is on or near a site of its own, 1.8 Å from the nearest part of the defect, and has 1 Ga at 1.81 Å, 1 Al at 1.84 Å and 1 Zn at 2.03 Å. The site of Ga that holds Zn is of kind 2 of 2, which has 6 O at 1.94 to 2.07 Å in the perfect crystal. The site of Ga that holds Al is of kind 2 of 2, which has 6 O at 1.94 to 2.07 Å in the perfect crystal.", "r²SCAN": -0.87, "HSE06": -0.9, "PBEsol": -0.84}, {"member": "Ge_Ga–Zn_Ga(0)", "note": "The O is on or near a site of its own, 1.7 Å from the nearest part of the defect, and has 1 Ge at 1.74 Å, 1 Ga at 1.94 Å and 1 Zn at 1.97 Å. The site of Ga that holds Ge is of kind 1 of 2, which has 4 O at 1.84 to 1.87 Å in the perfect crystal. The site of Ga that holds Zn is of kind 1 of 2, which has 4 O at 1.84 to 1.87 Å in the perfect crystal. Another O's initial-state shift in r²SCAN is the other way, -0.71 eV against this one's +0.17.", "r²SCAN": 0.17, "HSE06": 0.16, "PBEsol": 0.15}, {"member": "Hf_Ga–Zn_Ga(0)", "note": "The O is on or near a site of its own, 2.0 Å from the nearest part of the defect, and has 1 Ga at 1.83 Å, 1 Hf at 1.97 Å and 1 Zn at 2.09 Å. The site of Ga that holds Hf is of kind 2 of 2, which has 6 O at 1.94 to 2.07 Å in the perfect crystal. The site of Ga that holds Zn is of kind 2 of 2, which has 6 O at 1.94 to 2.07 Å in the perfect crystal. Another O's initial-state shift in r²SCAN is the other way, +0.29 eV against this one's -0.00.", "r²SCAN": -0.04, "HSE06": -0.05, "PBEsol": -0.05}, {"member": "In_Ga–Zn_Ga(-1)", "note": "The O is on or near a site of its own, 2.1 Å from the nearest part of the defect, and has 2 Ga at 1.84 to 2.01 Å, 1 In at 2.12 Å and 1 Zn at 2.21 Å. The site of Ga that holds In is of kind 2 of 2, which has 6 O at 1.94 to 2.07 Å in the perfect crystal. The site of Ga that holds Zn is of kind 2 of 2, which has 6 O at 1.94 to 2.07 Å in the perfect crystal.", "r²SCAN": -0.78, "HSE06": -0.79, "PBEsol": -0.76}, {"member": "Si_Ga–Zn_Ga(0)", "note": "The O is on or near a site of its own, 1.6 Å from the nearest part of the defect, and has 1 Si at 1.62 Å, 1 Ga at 1.97 Å and 1 Zn at 1.99 Å. The site of Ga that holds Si is of kind 1 of 2, which has 4 O at 1.84 to 1.87 Å in the perfect crystal. The site of Ga that holds Zn is of kind 1 of 2, which has 4 O at 1.84 to 1.87 Å in the perfect crystal.", "r²SCAN": 0.24, "HSE06": 0.21, "PBEsol": 0.19}, {"member": "Sn_Ga–Zn_Ga(0)", "note": "The O is on or near a site of its own, 2.0 Å from the nearest part of the defect, and has 1 Ga at 1.83 Å, 1 Sn at 1.99 Å and 1 Zn at 2.06 Å. The site of Ga that holds Sn is of kind 2 of 2, which has 6 O at 1.94 to 2.07 Å in the perfect crystal. The site of Ga that holds Zn is of kind 2 of 2, which has 6 O at 1.94 to 2.07 Å in the perfect crystal.", "r²SCAN": -0.04, "HSE06": -0.04, "PBEsol": -0.05}, {"member": "Ti_Ga–Zn_Ga(0)", "note": "The O is on or near a site of its own, 1.8 Å from the nearest part of the defect, and has 1 Ti at 1.82 Å, 1 Ga at 1.85 Å and 1 Zn at 2.14 Å. The site of Ga that holds Ti is of kind 2 of 2, which has 6 O at 1.94 to 2.07 Å in the perfect crystal. The site of Ga that holds Zn is of kind 2 of 2, which has 6 O at 1.94 to 2.07 Å in the perfect crystal. Another O's initial-state shift in r²SCAN is the other way, -0.48 eV against this one's +0.46.", "r²SCAN": 0.12, "HSE06": 0.15, "PBEsol": 0.1}], "agreement": {"margin": 0.1, "all methods": {"on_each_member's_sign": {"agree": 4, "disagree": 0, "too_close_to_tell": 3}, "on_each_pair's_order": {"agree": 16, "disagree": 0, "too_close_to_tell": 5}}, "HSE06 against r²SCAN": {"on_each_member's_sign": {"agree": 5, "disagree": 0, "too_close_to_tell": 2}, "on_each_pair's_order": {"agree": 16, "disagree": 0, "too_close_to_tell": 5}, "mean_difference": -0.00857, "mean_absolute_difference_as_percent_of_the_mean_size": 5.3, "mean_absolute_difference_in_changes_between_members_as_percent_of_their_mean_size": 4.5}, "PBEsol against r²SCAN": {"on_each_member's_sign": {"agree": 4, "disagree": 0, "too_close_to_tell": 3}, "on_each_pair's_order": {"agree": 16, "disagree": 0, "too_close_to_tell": 5}, "mean_difference": -0.00857, "mean_absolute_difference_as_percent_of_the_mean_size": 7.1, "mean_absolute_difference_in_changes_between_members_as_percent_of_their_mean_size": 6.1}}}]}